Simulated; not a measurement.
{"formula": "Au2O(TeO3)2", "space_group": "Pba2", "property": "effective masses", "method": {"name": "r²SCAN+rVV10 without spin–orbit coupling or phonons, as the bare bands' conductivity masses, averaged over each edge's carriers at 300 K", "program": "The DFT code and BoltzTraP2 26.3.1"}, "notes": ["The layers lie in the ab plane.", "A carrier's mass is the harmonic mean over directions.", "The distance to the next band is the least at one k-point, among the states within 0.1 eV of the edge.", "Spin–orbit coupling on its heavy atoms can change the masses markedly.", "Coordinates of k are in the reciprocal axes of the conventional cell.", "The remaining notes are on the crystal's structure and ground state.", "In our tests on compounds of Rh, Ir, Pd, Pt or Au with oxygen or a halogen, the gap in r²SCAN+rVV10 was typically 30 to 50% narrower than HSE06's, which may itself be too wide."], "caution": "Some of these results are doubtful; see the notes after them.", "structure": {"cell": {"a": 6.848, "b": 11.926, "c": 3.97}, "sites": [["Au", "4c", 0.1883, 0.0665, 0], ["Te", "4c", 0.1251, 0.3266, 0.3091], ["O", "2a", 0, 0, 0.681], ["O", "4c", 0.0356, 0.2099, 0.0133], ["O", "4c", 0.1375, 0.6279, 0.3749], ["O", "4c", 0.1616, 0.4253, 0.9423]], "relaxed_in": "r²SCAN+rVV10", "starting_structure": "a guess, made by putting other elements into another crystal's structure, and relaxing or resizing it with learned potentials"}, "values": {"electron_mass_mₑ": 0.86, "electron_masses_by_direction_mₑ": {"along b": 0.58, "along a": 0.98, "along c": 1.4}, "electron_mass_within_layers_mₑ": 0.73, "electron_density_of_states_mass_mₑ": 0.88, "effective_density_of_conduction_states_at_300_K_per_cm3": 2.1e+19, "conduction_bottom_at": "zone-boundary point k = (0, 0, 0.5)", "distance_to_the_next_conduction_band_eV": 0.44, "hole_mass_mₑ": 3.8, "hole_masses_by_direction_mₑ": {"along b": 2.8, "along c": 2.9, "along a": 11}, "hole_mass_within_layers_mₑ": 4.4, "hole_density_of_states_mass_mₑ": 4.6, "effective_density_of_valence_states_at_300_K_per_cm3": 2.5e+20, "valence_top_at": "zone-boundary point k = (0, 0, 0.5)", "distance_to_the_next_valence_band_eV": 0.0}, "ground_state": {"method": "r²SCAN+rVV10", "program": "dft", "energy_above_hull_meV_per_atom": 117, "magnetic_order": "none"}, "notes_on_the_results": {"notes": ["The gap of these bands, 1.51 eV, is well under HSE06's with spin–orbit coupling, 2.69, so their edges may be other states than the real ones, or have other shapes."], "on_the_method": {"known_error": "We have no test on bands as narrow as its holes', whose masses depend strongly on the functional, and whose real carriers often hop as small polarons."}}, "run_times": {"this_property": ["r²SCAN+rVV10 single point with band energies, 6 runs (22 atoms, 30 k-points): from 11 s (bands at 29 k-points) to 72 s (bands at 320 k-points) on 16 vCPUs, summing to 4.0 min.", "r²SCAN+rVV10 single point with band energies (22 atoms, 30 k-points, bands at 1 k-point): 18 s on 4 vCPUs (AMD EPYC).", "BoltzTraP2, band interpolation and Boltzmann transport (22 atoms, 6 bands, 450 irreducible k-points): 16 s on 4 vCPUs (AMD EPYC).", "Together these used 67 vCPU-minutes."]}}